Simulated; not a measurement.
{"series": "Selective deposition: HfCp(NMe₂)₃ [(cyclopentadienyl)tris(dimethylamido)hafnium] on a layer of iPrOH [isopropanol] on each surface", "what_changes": "the surface", "about": "These values are gathered from the members' own records, and the series may have further members that aren't given here. A pair of members is compared in the methods that have both. The methods disagree on it if two put it in opposite orders, each by more than any stated margin, and it's otherwise too close to tell if one is within that margin. Signs are counted likewise. A percentage is null where the mean size is within the margin. Agreement between methods doesn't show that they're right.", "quantities": [{"quantity": "the whole precursor's adsorption energy on the full layer, in eV", "methods_and_checks": ["Plane-wave PAW DFT on slabs in the DFT code. Learned potentials proposed the structures, r²SCAN+rVV10 converged them, and any other method is a single point on those. Energies have no zero-point terms. Each member has the fastest of its searched reactions, by transition-state theory at 250 °C and 10 Pa, so the sort can change along the series. A product can fall back until its by-product leaves, or until a further step uses it up, which is assumed to take a second. An H atom that splits off an arriving molecule on a metal is assumed not to return. The layer is one packing in a small periodic cell, on an ideal slab, and a missing molecule repeats in every cell. A real layer has a range of gaps, and boundaries and dirt, and can spread aside to make room. A co-reactant can also change it, as by hydrolysing a silane's remaining ligands. So these numbers don't say whether a real film grows. No barrier in a layer has been checked against a measurement. Forty cases on layers were searched again, from another seed and with twice the effort. In r²SCAN+rVV10, 76 bound states moved by 0.06 eV on average (5% of the binding), and three were lower by 0.2 to 0.9 eV. 126 reactions' tops moved by 0.15 eV (13% of their mean distance from the gas's level): 12 were lower by 0.2 to 1.3 eV, and 14 higher by 0.2 to 1.0. So the fastest rate at 250 °C moved over a hundredfold on 17 of 75 faces. Both searches share their potentials and their rules for sites, and can miss the same path. These are calculated steps on ideal slabs, and no forecast of whether or where a film grows, even where the methods agree. A rule that we built on such steps called 22 of 50 published cases of selective deposition rightly (44%), where always saying “no selectivity” gets 25."], "members": [{"member": "bare Ru(0001)", "r²SCAN+rVV10": -0.66, "rev-vdW-DF2": -0.54, "optB88-vdW": -0.82}, {"member": "bare W(110)", "r²SCAN+rVV10": -0.79, "rev-vdW-DF2": -0.66, "optB88-vdW": -0.95}]}, {"quantity": "the energy of the fastest reaction's top on the full layer, from the reactants, in eV"}, {"quantity": "the whole precursor's adsorption energy on the layer with one molecule missing, in eV", "methods_and_checks": ["Plane-wave PAW DFT on slabs in the DFT code. Learned potentials proposed the structures, r²SCAN+rVV10 converged them, and any other method is a single point on those. Energies have no zero-point terms. Each member has the fastest of its searched reactions, by transition-state theory at 250 °C and 10 Pa, so the sort can change along the series. A product can fall back until its by-product leaves, or until a further step uses it up, which is assumed to take a second. An H atom that splits off an arriving molecule on a metal is assumed not to return. The layer is one packing in a small periodic cell, on an ideal slab, and a missing molecule repeats in every cell. A real layer has a range of gaps, and boundaries and dirt, and can spread aside to make room. A co-reactant can also change it, as by hydrolysing a silane's remaining ligands. So these numbers don't say whether a real film grows. No barrier in a layer has been checked against a measurement. Forty cases on layers were searched again, from another seed and with twice the effort. In r²SCAN+rVV10, 76 bound states moved by 0.06 eV on average (5% of the binding), and three were lower by 0.2 to 0.9 eV. 126 reactions' tops moved by 0.15 eV (13% of their mean distance from the gas's level): 12 were lower by 0.2 to 1.3 eV, and 14 higher by 0.2 to 1.0. So the fastest rate at 250 °C moved over a hundredfold on 17 of 75 faces. Both searches share their potentials and their rules for sites, and can miss the same path. These are calculated steps on ideal slabs, and no forecast of whether or where a film grows, even where the methods agree. A rule that we built on such steps called 22 of 50 published cases of selective deposition rightly (44%), where always saying “no selectivity” gets 25."], "members": [{"member": "bare Ru(0001)", "r²SCAN+rVV10": -1.46, "rev-vdW-DF2": -1.07, "optB88-vdW": -1.19}, {"member": "bare W(110)", "r²SCAN+rVV10": -0.76, "rev-vdW-DF2": -0.63, "optB88-vdW": -0.93}]}, {"quantity": "the energy of the fastest reaction's top on the layer with one molecule missing, from the reactants, in eV"}]}